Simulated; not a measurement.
{"material": "P-3m1 MgCl₂(0001) on P4₂/mnm SnO₂(100)", "family": "junctions of semiconductors and insulators", "design": {"substrate": "SnO2", "film": "MgCl2", "fit": 1}, "method": "One abrupt interface between two stoichiometric slabs in vacuum, at 0 K, with the film strained to the substrate. Indices are on the axes of each space group's standard setting. Each crystal was relaxed beforehand in r²SCAN+rVV10 in VASP. The learned potential PET-MAD ranked its faces and endings, and with D3 chose the arrangement, and but for magnetic metals and some other magnets set the film's thinning and inner displacements and each slab's far face, which DFT holds as they are. r²SCAN+rVV10 in our DFT code (PAW, 480 eV, dipole correction) relaxed up to 6 Å on each side of the interface, and the same atoms of each slab alone, for up to three pairs of endings. The values are those of the pair with the highest work of separation less the cost of its two cuts, which is the potential's less what the bare slabs gain in DFT. Band edges are those of the unstrained bulk crystals in HSE06, plus any spin–orbit shift from r²SCAN in VASP, lined up by the atoms' potentials in each slab's middle, and followed to the interface along any field there.", "check_against_measurements": {"summary": "The valence offsets were compared with published measurements on 103 pairs, whatever face was measured, and the conduction offsets on 40, many of them derived from measured gaps. They were 0.91 and 0.93 eV off (root mean square). Half of the valence offsets were within 0.38 eV, but 19 missed by over 1 eV, and the worst by 3.9 eV. Sorted afterwards, those with a face that is said to be made neutral by a partly filled plane, or with a warning of a field, did no better than predicting no change, and those with a gap of over 6 eV were about 1.2 eV off. The work and the dipole are unchecked. About a fifth of the library was added after this comparison: most of its magnets, ordered alloys and semimetals, every crystal of over 24 atoms, and those with Pr, Nd or a noble gas.", "properties": {"valence offset": {"bar": "missed, with a mean error in a change of 0.92 eV, against a bar of 0.35 and 1.76 for predicting no change", "least_change_taken_as_resolved": "0.95 eV"}, "conduction offset": {"bar": "missed, with a mean error in a change of 0.70 eV, against a bar of 0.35 and 1.42 for predicting no change", "least_change_taken_as_resolved": "0.95 eV"}}}, "warnings": ["Nothing tests how far the two crystals would react in time, or whether this interface could be grown. Other faces, endings or oxygen contents can give very different values."], "caution": "Some of these results are doubtful; see the notes after them.", "substrate": {"formula": "SnO2", "space_group": "P4_2/mnm", "lattice_lengths_A": [4.752, 4.752, 3.205], "face": "(100)", "cells_in_the_ending": 1, "outer_planes_before_relaxing": "O, Sn at 0.9 Å, O at 1.8 Å, O at 2.4 Å", "on_the_relaxed_bare_face": "each element's outermost atom lies at a depth of 0.0 Å for O and 1.0 Å for Sn", "hse06_gap_eV": 2.85, "r2scan_rvv10_gap_without_spin_orbit_coupling_eV": 1.75, "spin_orbit_coupling_included": true, "bare_ionisation_energy_eV": 9.29, "bare_electron_affinity_eV": 6.43}, "film": {"formula": "MgCl2", "space_group": "P-3m1", "lattice_lengths_A": [3.615, 3.615, 5.845], "face": "(0001)", "cells_in_the_ending": 1, "outer_planes_before_relaxing": "Cl, Mg at 1.4 Å, Cl at 2.7 Å", "on_the_relaxed_bare_face": "each element's outermost atom lies at a depth of 0.0 Å for Cl and 1.4 Å for Mg", "note": "The lattice lengths are the unstrained crystal's, and the bare levels the strained film's.", "hse06_gap_eV": 7.0, "r2scan_rvv10_gap_without_spin_orbit_coupling_eV": 6.38, "spin_orbit_coupling_included": false, "bare_ionisation_energy_eV": 8.95, "bare_electron_affinity_eV": 1.95}, "fit": "8 cells of MgCl₂(0001) on 6 of SnO₂(100), with [1-100] along [001], in 91.4 Å² and 240 atoms; the film is strained by +2.4% and −1.4% in the plane and −0.1% along its normal", "values": {"valence_offset_eV": 0.03, "conduction_offset_eV": 4.18, "work_of_separation_J_per_m2": 0.23, "shortest_distance_across_A": 3.13, "interface_dipole_eV": -0.31, "alignment": "between types I and II, as the two valence edges are nearly level"}, "standard_errors": {}, "definitions": {"valence_offset_eV": "The film's valence edge less the substrate's.", "conduction_offset_eV": "The film's conduction edge less the substrate's.", "work_of_separation_J_per_m2": "The energy to part the interface into two relaxed slabs, with the film still strained.", "shortest_distance_across_A": "The shortest distance between an atom of the substrate and one of the film.", "interface_dipole_eV": "How far joining raises the film's levels against the substrate's, from where a common vacuum level puts them."}, "search": ["the learned potential PET-MAD, with D3's dispersion, relaxed 32 placings, and has a work of separation of 0.21 J/m² for this one", "SnO₂ ends, before relaxing and in one cell of its face, in O, Sn at 0.9 Å, O at 1.8 Å, O at 2.4 Å", "MgCl₂ ends, before relaxing and in one cell of its face, in Cl, Mg at 1.4 Å, Cl at 2.7 Å"], "other_endings": [], "bonding": "shortest distance across 3.13 Å (Cl–O, the film's atom first); contacts within 1.17 times their covalent radii and 0.7 Å of both atoms' shortest: none", "structure": {"cell_A": [[6.41, 0.0, 0.0], [0.0, 14.256, 0.0], [0.0, 0.0, 56.0]], "symbols": "O Sn O O Sn O O Sn O O Sn O O Sn O O Sn O O Sn O O Sn O O Sn O O Sn O O Sn O O Sn O O Sn O O Sn O O Sn O O Sn O O Sn O O Sn O O Sn O O Sn O O Sn O O Sn O O Sn O O Sn O O Sn O O Sn O O Sn O O Sn O O Sn O O Sn O O Sn O O Sn O O Sn O O Sn O O Sn O O Sn O O Sn O O Sn O O Sn O O Sn O O Sn O O Sn O O Sn O O Sn O O Sn O O Sn O O Sn O O Sn O Cl Mg Cl Cl Mg Cl Cl Mg Cl Cl Mg Cl Cl Mg Cl Cl Mg Cl Cl Mg Cl Cl Mg Cl Cl Mg Cl Cl Mg Cl Cl Mg Cl Cl Mg Cl Cl Mg Cl Cl Mg Cl Cl Mg Cl Cl Mg Cl Cl Mg Cl Cl Mg Cl Cl Mg Cl Cl Mg Cl Cl Mg Cl Cl Mg Cl Cl Mg Cl Cl Mg Cl Cl Mg Cl Cl Mg Cl Cl Mg Cl Cl Mg Cl Cl Mg Cl Cl Mg Cl Cl Mg Cl Cl Mg Cl", "substrate_atoms": 144, "positions_from_the_learned_potential_A": [[6.41, 1.73, 7.19], [1.6, 2.32, 8.23], [0.0, 3.43, 9.08], [1.6, 0.97, 9.74], [6.41, 0.01, 10.63], [1.6, 3.82, 11.54], [0.0, 1.45, 12.09], [1.6, 2.38, 13.0], [0.0, 3.3, 13.92], [1.6, 0.92, 14.45], [0.0, 0.0, 15.38], [1.6, 3.83, 16.3], [0.0, 1.45, 16.83], [1.6, 2.38, 17.75], [0.0, 3.3, 18.67], [1.6, 0.92, 19.2], [0.0, 0.0, 20.13], [1.6, 3.83, 21.05], [6.41, 1.44, 21.6], [1.6, 2.38, 22.5], [0.0, 3.34, 23.39], [1.6, 1.05, 24.04], [0.0, 14.2, 24.9], [1.61, 4.11, 25.95], [6.41, 6.48, 7.19], [1.6, 7.07, 8.23], [0.0, 8.18, 9.08], [1.6, 5.72, 9.74], [6.41, 4.76, 10.63], [1.6, 8.57, 11.54], [0.0, 6.2, 12.09], [1.6, 7.13, 13.0], [0.0, 8.05, 13.92], [1.6, 5.68, 14.45], [0.0, 4.75, 15.38], [1.6, 8.58, 16.3], [0.0, 6.2, 16.83], [1.6, 7.13, 17.75], [0.0, 8.05, 18.67], [1.6, 5.68, 19.2], [0.0, 4.75, 20.13], [1.6, 8.58, 21.05], [0.0, 6.19, 21.6], [1.6, 7.13, 22.5], [0.0, 8.1, 23.39], [1.6, 5.8, 24.05], [0.0, 4.7, 24.9], [1.6, 8.86, 25.94], [6.41, 11.23, 7.19], [1.6, 11.83, 8.23], [0.0, 12.93, 9.08], [1.6, 10.48, 9.74], [6.41, 9.51, 10.63], [1.6, 13.33, 11.54], [0.0, 10.95, 12.09], [1.6, 11.88, 13.0], [0.0, 12.8, 13.92], [1.6, 10.43, 14.45], [0.0, 9.5, 15.38], [1.6, 13.33, 16.3], [0.0, 10.96, 16.83], [1.6, 11.88, 17.75], [0.0, 12.8, 18.67], [1.6, 10.43, 19.2], [0.0, 9.5, 20.13], [1.6, 13.33, 21.05], [0.0, 10.95, 21.6], [1.6, 11.89, 22.5], [0.0, 12.85, 23.4], [1.61, 10.56, 24.05], [0.0, 9.45, 24.9], [1.61, 13.62, 25.95], [3.2, 1.73, 7.19], [4.81, 2.32, 8.23], [3.2, 3.43, 9.08], [4.81, 0.97, 9.74], [3.2, 0.01, 10.63], [4.81, 3.82, 11.54], [3.2, 1.45, 12.09], [4.81, 2.38, 13.0], [3.2, 3.3, 13.92], [4.81, 0.92, 14.45], [3.2, 0.0, 15.38], [4.81, 3.83, 16.3], [3.2, 1.45, 16.83], [4.81, 2.38, 17.75], [3.2, 3.3, 18.67], [4.81, 0.92, 19.2], [3.2, 0.0, 20.13], [4.81, 3.83, 21.05], [3.2, 1.44, 21.6], [4.81, 2.38, 22.5], [3.21, 3.34, 23.39], [4.81, 1.05, 24.05], [3.21, 14.21, 24.9], [4.81, 4.11, 25.94], [3.2, 6.48, 7.19], [4.81, 7.07, 8.23], [3.2, 8.18, 9.08], [4.81, 5.72, 9.74], [3.2, 4.76, 10.63], [4.81, 8.57, 11.54], [3.2, 6.2, 12.09], [4.81, 7.13, 13.0], [3.2, 8.05, 13.92], [4.81, 5.68, 14.45], [3.2, 4.75, 15.38], [4.81, 8.58, 16.3], [3.2, 6.2, 16.83], [4.81, 7.13, 17.75], [3.2, 8.05, 18.67], [4.81, 5.68, 19.2], [3.2, 4.75, 20.13], [4.81, 8.58, 21.05], [3.21, 6.19, 21.6], [4.81, 7.13, 22.5], [3.21, 8.09, 23.4], [4.81, 5.81, 24.05], [3.21, 4.7, 24.9], [4.81, 8.87, 25.95], [3.2, 11.23, 7.19], [4.81, 11.83, 8.23], [3.2, 12.93, 9.08], [4.81, 10.48, 9.74], [3.2, 9.51, 10.63], [4.81, 13.33, 11.54], [3.2, 10.95, 12.09], [4.81, 11.88, 13.0], [3.2, 12.8, 13.92], [4.81, 10.43, 14.45], [3.2, 9.5, 15.38], [4.81, 13.33, 16.3], [3.2, 10.96, 16.83], [4.81, 11.88, 17.75], [3.2, 12.8, 18.67], [4.81, 10.43, 19.2], [3.2, 9.5, 20.13], [4.81, 13.33, 21.05], [3.21, 10.95, 21.6], [4.81, 11.89, 22.5], [3.21, 12.85, 23.39], [4.81, 10.56, 24.05], [3.21, 9.45, 24.9], [4.81, 13.62, 25.95], [0.02, 6.85, 48.81], [5.36, 5.07, 47.44], [1.08, 5.07, 46.08], [6.39, 6.85, 42.99], [5.32, 5.07, 41.63], [1.04, 5.07, 40.27], [6.39, 6.85, 37.15], [5.32, 5.07, 35.79], [1.04, 5.07, 34.43], [2.15, 6.84, 31.32], [1.08, 5.05, 29.95], [3.22, 5.07, 28.62], [0.02, 10.41, 48.81], [5.36, 8.63, 47.44], [1.08, 8.63, 46.08], [6.39, 10.41, 42.99], [5.32, 8.63, 41.63], [1.04, 8.63, 40.27], [6.39, 10.41, 37.15], [5.32, 8.63, 35.79], [1.04, 8.63, 34.43], [2.15, 10.4, 31.31], [1.09, 8.61, 29.92], [3.22, 8.61, 28.63], [3.22, 8.63, 48.81], [2.15, 6.85, 47.44], [4.28, 6.85, 46.08], [3.18, 8.63, 42.99], [2.11, 6.85, 41.63], [4.24, 6.85, 40.27], [3.18, 8.63, 37.15], [2.11, 6.85, 35.79], [4.24, 6.85, 34.43], [5.39, 8.62, 31.31], [4.3, 6.84, 29.97], [0.01, 6.82, 28.56], [0.02, 13.98, 48.81], [5.36, 12.2, 47.44], [1.08, 12.19, 46.08], [6.39, 13.98, 42.99], [5.32, 12.2, 41.63], [1.04, 12.2, 40.27], [6.39, 13.98, 37.15], [5.32, 12.2, 35.79], [1.04, 12.2, 34.43], [2.18, 13.96, 31.31], [1.1, 12.18, 29.94], [3.22, 12.16, 28.57], [3.22, 12.2, 48.81], [2.15, 10.41, 47.44], [4.28, 10.41, 46.08], [3.18, 12.2, 42.99], [2.11, 10.41, 41.63], [4.24, 10.41, 40.27], [3.18, 12.2, 37.15], [2.11, 10.41, 35.79], [4.24, 10.41, 34.43], [5.37, 12.18, 31.31], [4.29, 10.4, 29.95], [0.01, 10.41, 28.58], [0.02, 3.29, 48.81], [5.36, 1.5, 47.44], [1.08, 1.5, 46.08], [6.39, 3.29, 42.99], [5.32, 1.5, 41.63], [1.04, 1.5, 40.27], [6.39, 3.29, 37.15], [5.32, 1.5, 35.79], [1.04, 1.5, 34.43], [2.18, 3.27, 31.32], [1.09, 1.49, 29.97], [3.21, 1.49, 28.56], [3.22, 1.5, 48.81], [2.15, 13.98, 47.44], [4.28, 13.98, 46.08], [3.18, 1.5, 42.99], [2.11, 13.98, 41.63], [4.24, 13.98, 40.27], [3.18, 1.5, 37.15], [2.11, 13.98, 35.79], [4.24, 13.98, 34.43], [5.35, 1.49, 31.32], [4.29, 13.96, 29.92], [0.02, 13.98, 28.63], [3.22, 5.07, 48.81], [2.15, 3.29, 47.44], [4.28, 3.28, 46.08], [3.18, 5.07, 42.99], [2.11, 3.29, 41.63], [4.24, 3.29, 40.27], [3.18, 5.07, 37.15], [2.11, 3.29, 35.79], [4.24, 3.29, 34.43], [5.37, 5.05, 31.32], [4.3, 3.27, 29.93], [0.02, 3.25, 28.62]], "relaxed_positions_A": [[6.41, 1.73, 7.19], [1.6, 2.32, 8.23], [0.0, 3.43, 9.08], [1.6, 0.97, 9.74], [6.41, 0.01, 10.63], [1.6, 3.82, 11.54], [0.0, 1.45, 12.09], [1.6, 2.38, 13.0], [0.0, 3.3, 13.92], [1.6, 0.92, 14.45], [0.0, 0.0, 15.38], [1.6, 3.83, 16.3], [0.0, 1.45, 16.83], [1.6, 2.38, 17.75], [0.0, 3.3, 18.67], [1.6, 0.92, 19.2], [0.0, 0.0, 20.13], [1.6, 3.82, 21.04], [6.41, 1.44, 21.59], [1.6, 2.38, 22.5], [0.0, 3.36, 23.38], [1.6, 1.06, 24.05], [0.0, 14.19, 24.9], [1.6, 4.07, 25.92], [6.41, 6.48, 7.19], [1.6, 7.07, 8.23], [0.0, 8.18, 9.08], [1.6, 5.72, 9.74], [6.41, 4.76, 10.63], [1.6, 8.57, 11.54], [0.0, 6.2, 12.09], [1.6, 7.13, 13.0], [0.0, 8.05, 13.92], [1.6, 5.68, 14.45], [0.0, 4.75, 15.38], [1.6, 8.58, 16.3], [0.0, 6.2, 16.83], [1.6, 7.13, 17.75], [0.0, 8.05, 18.67], [1.6, 5.68, 19.2], [0.0, 4.75, 20.13], [1.6, 8.57, 21.04], [-0.0, 6.19, 21.59], [1.6, 7.13, 22.5], [0.0, 8.11, 23.38], [1.6, 5.81, 24.05], [0.0, 4.69, 24.9], [1.6, 8.82, 25.92], [6.41, 11.23, 7.19], [1.6, 11.83, 8.23], [0.0, 12.93, 9.08], [1.6, 10.48, 9.74], [6.41, 9.51, 10.63], [1.6, 13.33, 11.54], [0.0, 10.95, 12.09], [1.6, 11.88, 13.0], [0.0, 12.8, 13.92], [1.6, 10.43, 14.45], [0.0, 9.5, 15.38], [1.6, 13.33, 16.3], [0.0, 10.96, 16.83], [1.6, 11.88, 17.75], [0.0, 12.8, 18.67], [1.6, 10.43, 19.2], [0.0, 9.5, 20.13], [1.6, 13.33, 21.04], [0.0, 10.95, 21.59], [1.6, 11.89, 22.5], [0.0, 12.86, 23.38], [1.6, 10.56, 24.05], [0.0, 9.45, 24.9], [1.61, 13.57, 25.92], [3.2, 1.73, 7.19], [4.81, 2.32, 8.23], [3.2, 3.43, 9.08], [4.81, 0.97, 9.74], [3.2, 0.01, 10.63], [4.81, 3.82, 11.54], [3.2, 1.45, 12.09], [4.81, 2.38, 13.0], [3.2, 3.3, 13.92], [4.81, 0.92, 14.45], [3.2, 0.0, 15.38], [4.81, 3.83, 16.3], [3.2, 1.45, 16.83], [4.81, 2.38, 17.75], [3.2, 3.3, 18.67], [4.81, 0.92, 19.2], [3.2, 0.0, 20.13], [4.81, 3.82, 21.04], [3.2, 1.44, 21.59], [4.81, 2.38, 22.5], [3.21, 3.36, 23.38], [4.81, 1.06, 24.05], [3.21, 14.2, 24.9], [4.81, 4.06, 25.91], [3.2, 6.48, 7.19], [4.81, 7.07, 8.23], [3.2, 8.18, 9.08], [4.81, 5.72, 9.74], [3.2, 4.76, 10.63], [4.81, 8.57, 11.54], [3.2, 6.2, 12.09], [4.81, 7.13, 13.0], [3.2, 8.05, 13.92], [4.81, 5.68, 14.45], [3.2, 4.75, 15.38], [4.81, 8.58, 16.3], [3.2, 6.2, 16.83], [4.81, 7.13, 17.75], [3.2, 8.05, 18.67], [4.81, 5.68, 19.2], [3.2, 4.75, 20.13], [4.81, 8.57, 21.04], [3.21, 6.19, 21.59], [4.81, 7.13, 22.5], [3.21, 8.11, 23.38], [4.81, 5.81, 24.05], [3.21, 4.69, 24.9], [4.81, 8.82, 25.92], [3.2, 11.23, 7.19], [4.81, 11.83, 8.23], [3.2, 12.93, 9.08], [4.81, 10.48, 9.74], [3.2, 9.51, 10.63], [4.81, 13.33, 11.54], [3.2, 10.95, 12.09], [4.81, 11.88, 13.0], [3.2, 12.8, 13.92], [4.81, 10.43, 14.45], [3.2, 9.5, 15.38], [4.81, 13.33, 16.3], [3.2, 10.96, 16.83], [4.81, 11.88, 17.75], [3.2, 12.8, 18.67], [4.81, 10.43, 19.2], [3.2, 9.5, 20.13], [4.81, 13.33, 21.04], [3.2, 10.95, 21.59], [4.81, 11.88, 22.5], [3.21, 12.86, 23.38], [4.81, 10.56, 24.05], [3.21, 9.44, 24.9], [4.81, 13.58, 25.92], [0.01, 6.84, 48.78], [5.35, 5.06, 47.4], [1.07, 5.06, 46.05], [6.38, 6.84, 42.96], [5.31, 5.06, 41.6], [1.03, 5.06, 40.24], [6.38, 6.84, 37.12], [5.31, 5.06, 35.76], [1.03, 5.06, 34.4], [2.15, 6.84, 31.3], [1.09, 5.05, 29.93], [3.22, 5.08, 28.58], [0.01, 10.41, 48.78], [5.35, 8.62, 47.4], [1.07, 8.62, 46.05], [6.38, 10.41, 42.96], [5.31, 8.62, 41.6], [1.03, 8.62, 40.24], [6.38, 10.41, 37.12], [5.31, 8.62, 35.76], [1.03, 8.62, 34.4], [2.15, 10.4, 31.29], [1.09, 8.61, 29.91], [3.22, 8.61, 28.61], [3.21, 8.62, 48.78], [2.14, 6.84, 47.4], [4.27, 6.84, 46.05], [3.17, 8.62, 42.96], [2.1, 6.84, 41.6], [4.23, 6.84, 40.24], [3.17, 8.62, 37.12], [2.1, 6.84, 35.76], [4.23, 6.84, 34.4], [5.39, 8.62, 31.29], [4.3, 6.84, 29.96], [0.01, 6.82, 28.53], [0.01, 13.97, 48.78], [5.35, 12.19, 47.4], [1.07, 12.19, 46.05], [6.38, 13.97, 42.96], [5.31, 12.19, 41.6], [1.03, 12.19, 40.24], [6.38, 13.97, 37.12], [5.31, 12.19, 35.76], [1.03, 12.19, 34.4], [2.18, 13.96, 31.29], [1.1, 12.18, 29.93], [3.22, 12.16, 28.55], [3.21, 12.19, 48.78], [2.14, 10.41, 47.4], [4.27, 10.4, 46.05], [3.17, 12.19, 42.96], [2.1, 10.41, 41.6], [4.23, 10.41, 40.24], [3.17, 12.19, 37.12], [2.1, 10.41, 35.76], [4.23, 10.41, 34.4], [5.37, 12.18, 31.29], [4.29, 10.4, 29.94], [0.01, 10.42, 28.54], [0.01, 3.28, 48.78], [5.35, 1.5, 47.4], [1.07, 1.49, 46.05], [6.38, 3.28, 42.96], [5.31, 1.5, 41.6], [1.03, 1.5, 40.24], [6.38, 3.28, 37.12], [5.31, 1.5, 35.76], [1.03, 1.5, 34.4], [2.18, 3.27, 31.29], [1.09, 1.49, 29.96], [3.21, 1.49, 28.53], [3.21, 1.5, 48.78], [2.14, 13.97, 47.4], [4.27, 13.97, 46.05], [3.17, 1.5, 42.96], [2.1, 13.97, 41.6], [4.23, 13.97, 40.24], [3.17, 1.5, 37.12], [2.1, 13.97, 35.76], [4.23, 13.97, 34.4], [5.35, 1.49, 31.3], [4.29, 13.96, 29.91], [0.02, 13.98, 28.6], [3.21, 5.06, 48.78], [2.14, 3.28, 47.4], [4.27, 3.28, 46.05], [3.17, 5.06, 42.96], [2.1, 3.28, 41.6], [4.23, 3.28, 40.24], [3.17, 5.06, 37.12], [2.1, 3.28, 35.76], [4.23, 3.28, 34.4], [5.37, 5.05, 31.3], [4.3, 3.27, 29.92], [0.02, 3.25, 28.59]], "largest_force_eV_per_A": 0.075}, "notes_on_the_results": {"warnings": ["The joined cell has rearranged, moving an atom of Cl in MgCl₂ by 2.2 Å, and another search could end elsewhere.", "Alone, the slab of MgCl₂ has rearranged, moving an atom of Mg by 2.1 Å, much as in the joined cell. Its bare levels are that slab's, and the work is measured against it."]}, "run_times": ["structure search with the learned potential PET-MAD and D3 (240 atoms): 359 s on 16 vCPUs (AMD EPYC).", "r²SCAN+rVV10 potentials and edges of a bulk crystal in our DFT code, 2 runs (3 to 6 atoms): 4 to 6 s each on 16 vCPUs (AMD EPYC, Intel Xeon).", "HSE06 band edges of a bulk crystal in our DFT code, 2 runs (3 to 6 atoms): 5 s each on 16 vCPUs (AMD EPYC).", "r²SCAN+rVV10 relaxation of a slab in our DFT code, 3 runs (96 to 240 atoms): 68 to 773 s each on 16 vCPUs (AMD EPYC).", "r²SCAN+rVV10 single point of a slab in our DFT code, 3 runs (96 to 240 atoms): 44 to 289 s each on 16 vCPUs (AMD EPYC, Intel Xeon)."]}